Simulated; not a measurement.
{"material": "Fd-3m HfMo₂(111) on P6₃/m Ca₅P₃O₁₂F(0001)", "family": "metals on semiconductors and insulators", "design": {"substrate": "Ca5P3O12F", "film": "HfMo2", "fit": 1}, "method": "One abrupt interface between two stoichiometric slabs in vacuum, at 0 K, with the film strained to the substrate. Indices are on the axes of each space group's standard setting. Each crystal was relaxed beforehand in r²SCAN+rVV10 in VASP. The learned potential PET-MAD ranked its faces and endings, and with D3 chose the arrangement, and but for magnetic metals and some other magnets set the film's thinning and inner displacements and each slab's far face, which DFT holds as they are. r²SCAN+rVV10 in our DFT code (PAW, 480 eV, dipole correction) relaxed up to 6 Å on each side of the interface, and the same atoms of each slab alone, for up to three pairs of endings. The values are those of the pair with the highest work of separation less the cost of its two cuts, which is the potential's less what the bare slabs gain in DFT. Band edges are those of the unstrained bulk crystals in HSE06, plus any spin–orbit shift from r²SCAN in VASP, lined up by the atoms' potentials in each slab's middle, and followed to the interface along any field there.", "check_against_measurements": {"summary": "The barriers were compared with published measurements on 249 pairs, whatever face was measured and with a pair's two barriers related by its measured gap, and were 0.45 eV off for electrons and 0.53 for holes (root mean square), with the largest misses on wide gaps. Their differences between two substrates under one metal beat predicting none, though for electrons only narrowly without the gaps of over 5 eV, but those between two metals on one substrate didn't: they were 0.44 eV off against 0.38, though 70% of those measured at 0.2 eV or more had the right sign. The works were compared with those of 62 pairs, mostly from liquid drops on ceramics or glass and then raised by 28% (the median by which the solid metals' calculated surface energies exceed their liquids' measured surface tensions), and were 0.76 J/m² too high on average, most of all on nitrides, SiC and diamond, and their differences were worse than predicting none (1.04 against 0.54 J/m²). The dipole is unchecked. Where two metals' barriers were calculated to differ by 0.65 eV or more, the measured difference was typically a third of that, so a ranking of metals is the calculation's, and may not hold in real contacts. The 25 electron barriers that were calculated at 0.6 eV or less, with 1.5 eV or more for holes, were 0.5 eV too low on average. About a fifth of the library was added after this comparison: most of its magnets, ordered alloys and semimetals, every crystal of over 24 atoms, and those with Pr, Nd or a noble gas. Eleven electron barriers with those metals, seven of them Cr's, were then 0.77 eV off, or 0.43 without Cr on BN, which was 2.2 eV too low. Three more were stopped unfinished.", "properties": {"electron barrier": {"bar": "missed, with an error in a change of substrate of 0.63 eV, against a bar of 0.40 and 1.31 for predicting no change", "least_change_taken_as_resolved": "0.65 eV"}, "hole barrier": {"bar": "missed, with an error in a change of substrate of 0.80 eV, against a bar of 0.40 and 1.71 for predicting no change", "least_change_taken_as_resolved": "0.8 eV"}}, "failed": {"a barrier's change between two metals on one substrate": "an error of 0.44 eV, against a bar of 0.40 and 0.38 for predicting no change", "work of separation": "an error in a change of 1.04 J/m², against a bar of 0.45 and 0.54 for predicting no change"}}, "known_limit": "Against measurements of liquid metals on crystals with a gap, this method's works of separation did worse than predicting no change. They are those of ideal, clean faces, and can be many times the measured ones, above all on diamond, SiC and nitrides.", "warnings": ["Only those faces of Ca₅P₃O₁₂F that have small cells were tried, so it may have one of lower energy.", "Nothing tests how far the two crystals would react in time, or whether this interface could be grown. Other faces, endings or oxygen contents can give very different values."], "caution": "Some of these results are doubtful; see the notes after them.", "substrate": {"formula": "Ca5P3O12F", "space_group": "P6_3/m", "lattice_lengths_A": [9.32, 9.32, 6.859], "face": "(0001)", "cells_in_the_ending": 1, "outer_planes_before_relaxing": "Ca, O₃ at 0.5 Å, Ca₃P₃O₆F at 1.7 Å, O₃ at 3.0 Å (the cut goes through a plane of Ca₂, and leaves it partly filled, with Ca)", "on_the_relaxed_bare_face": "each element's outermost atom lies at a depth of 0.0 Å for Ca, 0.2 Å for O, 1.3 Å for F and 1.4 Å for P", "hse06_gap_eV": 7.54, "r2scan_rvv10_gap_without_spin_orbit_coupling_eV": 6.38, "spin_orbit_coupling_included": false, "bare_ionisation_energy_eV": 7.17, "bare_electron_affinity_eV": -0.38}, "film": {"formula": "HfMo2", "space_group": "Fd-3m", "lattice_lengths_A": [7.535, 7.535, 7.535], "face": "(111)", "cells_in_the_ending": 1, "outer_planes_before_relaxing": "Hf, Mo at 0.5 Å, Hf at 1.1 Å, Mo₃ at 2.7 Å", "on_the_relaxed_bare_face": "each element's outermost atom lies at a depth of 0.0 Å for Hf and 0.5 Å for Mo", "note": "The lattice lengths are the unstrained crystal's, and the bare levels the strained film's.", "bare_work_function_eV": 3.63}, "fit": "3 cells of HfMo₂(111) on 1 of Ca₅P₃O₁₂F(0001), with [1-21] along [11-20], in 75.2 Å² and 180 atoms; the film is strained by +1.0% and +1.0% in the plane and −1.0% along its normal", "values": {"electron_barrier_eV": 2.67, "hole_barrier_eV": 4.87, "work_of_separation_J_per_m2": 1.36, "shortest_distance_across_A": 2.14, "interface_dipole_eV": 1.33}, "standard_errors": {}, "definitions": {"electron_barrier_eV": "The substrate's conduction edge less the Fermi level.", "hole_barrier_eV": "The Fermi level less the substrate's valence edge.", "work_of_separation_J_per_m2": "The energy to part the interface into two relaxed slabs, with the film still strained.", "shortest_distance_across_A": "The shortest distance between an atom of the substrate and one of the film.", "interface_dipole_eV": "How far joining raises the film's levels against the substrate's, from where a common vacuum level puts them."}, "search": ["the learned potential PET-MAD, with D3's dispersion, relaxed 48 placings of 3 pairs of endings, and has a work of separation of 1.45 J/m² for this one", "Ca₅P₃O₁₂F ends, before relaxing and in one cell of its face, in Ca, O₃ at 0.5 Å, Ca₃P₃O₆F at 1.7 Å, O₃ at 3.0 Å (the cut goes through a plane of Ca₂, and leaves it partly filled, with Ca)", "HfMo₂ ends, before relaxing and in one cell of its face, in Hf, Mo at 0.5 Å, Hf at 1.1 Å, Mo₃ at 2.7 Å"], "other_endings": ["in the same DFT with HfMo₂ ending in Hf, Mo₃ at 1.6 Å, which ranks 0.05 J/m² behind: electron barrier 2.49 eV, hole barrier 5.06 eV, dipole +0.97 eV and work of separation 1.46 J/m², with a bare work function of 3.08 eV for HfMo₂ and Hf–O nearest across (its joined cell's furthest atom, of Hf, moved 0.28 Å)", "in the same DFT with HfMo₂ ending in Mo₃, Hf at 1.6 Å, Mo at 2.2 Å, Hf at 2.7 Å, which ranks 0.31 J/m² behind: electron barrier 2.94 eV, hole barrier 4.60 eV, dipole +2.14 eV and work of separation 1.00 J/m², with a bare work function of 4.71 eV for HfMo₂ and Mo–O nearest across (its joined cell's furthest atom, of Ca, moved 0.44 Å)"], "bonding": "shortest distance across 2.14 Å (Hf–O, the film's atom first); contacts within 1.17 times their covalent radii and 0.7 Å of both atoms' shortest: Hf–O 4.0 per nm² at 2.14–2.15 Å, Hf–Ca 1.3 per nm² at 3.07 Å", "structure": {"cell_A": [[9.32, 0.0, 0.0], [-4.66, 8.071, 0.0], [0.0, 0.0, 46.08]], "symbols": "Ca O O O Ca Ca Ca P P P O O O O O O F O O O Ca Ca O O O Ca Ca Ca P P P O O O O O O F O O O Ca Ca O O O Ca Ca Ca P P P O O O O O O F O O O Ca Ca O O O Ca Ca Ca P P P O O O O O O F O O O Ca Ca O O O Ca Ca Ca P P P O O O O O O F O O O Ca Ca O O O Ca Ca Ca P P P O O O O O O F O O O Ca Mo Mo Mo Hf Mo Hf Mo Mo Mo Hf Mo Hf Mo Mo Mo Hf Mo Hf Mo Mo Mo Hf Mo Hf Mo Mo Mo Hf Mo Hf Mo Mo Mo Hf Mo Hf Mo Mo Mo Hf Mo Hf Mo Mo Mo Hf Mo Hf Mo Mo Mo Hf Mo Hf", "substrate_atoms": 126, "positions_from_the_learned_potential_A": [[-0.0, 5.38, 6.56], [1.78, 7.11, 6.71], [0.6, 2.98, 6.7], [-2.39, 6.06, 6.7], [3.58, 6.06, 8.05], [2.27, 0.08, 8.05], [8.11, 1.94, 8.05], [-2.68, 5.19, 7.95], [1.51, 3.16, 7.94], [1.17, 7.8, 7.95], [2.84, 2.43, 7.85], [5.79, 1.25, 7.86], [5.34, 4.39, 7.85], [-0.25, 7.18, 8.11], [-1.43, 4.27, 8.12], [1.67, 4.7, 8.11], [9.32, 0.0, 7.82], [0.73, 2.65, 9.18], [-2.73, 6.12, 9.18], [1.99, 7.37, 9.19], [4.66, 2.69, 9.43], [0.0, 5.38, 9.77], [3.88, 5.35, 10.18], [7.36, 2.03, 10.18], [2.74, 0.69, 10.17], [1.09, 2.0, 11.4], [2.38, 8.01, 11.4], [-3.47, 6.12, 11.4], [7.32, 2.97, 11.39], [3.09, 4.85, 11.39], [3.57, 0.25, 11.39], [1.67, 5.43, 11.41], [-0.88, 6.8, 11.41], [-0.79, 3.91, 11.41], [4.92, 1.0, 11.35], [6.0, 3.76, 11.34], [3.06, 3.31, 11.35], [-4.66, 8.07, 11.42], [2.78, 0.69, 12.64], [3.87, 5.31, 12.64], [7.33, 2.06, 12.64], [0.0, 5.38, 13.11], [4.66, 2.69, 13.12], [1.88, 7.38, 13.59], [0.79, 2.76, 13.59], [-2.67, 6.01, 13.59], [3.57, 6.06, 14.83], [2.28, 0.06, 14.83], [8.13, 1.95, 14.83], [-2.66, 5.1, 14.83], [1.58, 3.22, 14.83], [1.09, 7.83, 14.83], [2.99, 2.63, 14.83], [5.54, 1.28, 14.83], [5.44, 4.16, 14.83], [-0.27, 7.09, 14.83], [-1.34, 4.3, 14.83], [1.61, 4.76, 14.83], [0.0, 0.0, 14.83], [0.79, 2.76, 16.06], [-2.67, 6.01, 16.06], [1.88, 7.38, 16.06], [4.66, 2.69, 16.54], [0.0, 5.38, 16.55], [3.87, 5.31, 17.02], [7.33, 2.06, 17.02], [2.78, 0.69, 17.02], [1.09, 2.01, 18.26], [2.38, 8.01, 18.26], [-3.47, 6.12, 18.26], [7.32, 2.97, 18.26], [3.08, 4.85, 18.26], [3.57, 0.24, 18.26], [1.67, 5.44, 18.26], [-0.88, 6.79, 18.26], [-0.78, 3.91, 18.26], [4.93, 0.98, 18.26], [6.0, 3.77, 18.26], [3.05, 3.31, 18.26], [0.0, 0.0, 18.26], [2.78, 0.69, 19.49], [3.87, 5.31, 19.49], [7.33, 2.06, 19.49], [0.0, 5.38, 19.97], [4.66, 2.69, 19.98], [1.88, 7.38, 20.45], [0.79, 2.76, 20.45], [-2.67, 6.01, 20.45], [3.58, 6.07, 21.64], [2.27, 0.06, 21.64], [8.13, 1.94, 21.65], [-2.67, 5.11, 21.7], [1.57, 3.2, 21.69], [1.1, 7.83, 21.7], [2.99, 2.61, 21.69], [5.56, 1.28, 21.7], [5.43, 4.17, 21.69], [-0.25, 7.1, 21.75], [-1.36, 4.31, 21.75], [1.61, 4.75, 21.74], [-0.0, 0.0, 21.68], [0.79, 2.7, 22.92], [-2.72, 6.05, 22.92], [1.93, 7.4, 22.92], [4.66, 2.69, 23.3], [0.01, 5.38, 23.49], [3.95, 5.37, 23.92], [7.36, 1.95, 23.93], [2.69, 0.74, 23.92], [1.05, 2.03, 25.09], [2.38, 7.96, 25.09], [-3.42, 6.14, 25.09], [7.37, 2.98, 25.07], [3.06, 4.89, 25.06], [3.56, 0.2, 25.06], [1.72, 5.59, 25.08], [-1.04, 6.76, 25.07], [-0.67, 3.78, 25.09], [4.93, 0.91, 25.01], [6.07, 3.81, 25.0], [2.98, 3.35, 25.01], [-4.65, 8.06, 25.22], [2.89, 0.7, 26.4], [3.83, 5.22, 26.4], [7.26, 2.15, 26.4], [4.67, 2.69, 26.59], [5.48, 1.3, 39.51], [5.48, 4.09, 39.52], [3.07, 2.7, 39.51], [3.13, 5.38, 38.07], [4.68, 2.7, 37.49], [-3.09, 5.38, 36.95], [3.9, 4.04, 35.37], [3.9, 6.73, 35.36], [6.23, 2.69, 35.36], [-3.08, 5.38, 33.76], [3.12, 5.39, 33.2], [4.68, 2.7, 32.75], [2.35, 6.73, 31.04], [2.34, 4.06, 31.07], [4.68, 5.4, 31.08], [4.68, 2.69, 29.71], [1.52, 8.04, 28.97], [3.21, 5.38, 28.44], [0.82, 3.99, 39.51], [0.82, 6.78, 39.52], [-1.59, 5.39, 39.51], [3.13, 0.0, 38.07], [0.02, 5.39, 37.49], [6.23, 0.0, 36.95], [-0.76, 6.73, 35.37], [3.9, 1.35, 35.36], [1.57, 5.38, 35.36], [6.24, 0.0, 33.76], [-1.53, 8.07, 33.2], [0.02, 5.39, 32.68], [2.34, 1.33, 31.09], [-2.31, 6.73, 31.04], [0.01, 8.06, 31.06], [0.02, 5.38, 29.46], [1.56, 2.74, 28.97], [3.07, 0.09, 28.44], [-3.84, 6.68, 39.51], [0.82, 1.4, 39.52], [7.73, 0.01, 39.51], [-1.53, 2.69, 38.07], [0.02, 0.01, 37.49], [1.57, 2.69, 36.95], [-0.76, 1.35, 35.37], [-0.76, 4.04, 35.36], [1.57, 0.0, 35.36], [1.58, 2.69, 33.76], [-1.53, 2.7, 33.2], [0.02, 0.01, 32.71], [-2.29, 4.04, 31.06], [7.03, 1.34, 31.09], [0.02, 2.69, 31.04], [0.02, 0.0, 29.53], [-3.06, 5.36, 28.97], [7.73, 2.61, 28.44]], "relaxed_positions_A": [[-0.0, 5.38, 6.56], [1.78, 7.11, 6.71], [0.6, 2.98, 6.7], [-2.39, 6.06, 6.7], [3.58, 6.06, 8.05], [2.27, 0.08, 8.05], [8.11, 1.94, 8.05], [-2.68, 5.19, 7.95], [1.51, 3.16, 7.94], [1.17, 7.8, 7.95], [2.84, 2.43, 7.85], [5.79, 1.25, 7.86], [5.34, 4.39, 7.85], [-0.25, 7.18, 8.11], [-1.43, 4.27, 8.12], [1.67, 4.7, 8.11], [9.32, 0.0, 7.82], [0.73, 2.65, 9.18], [-2.73, 6.12, 9.18], [1.99, 7.37, 9.19], [4.66, 2.69, 9.43], [0.0, 5.38, 9.77], [3.88, 5.35, 10.18], [7.36, 2.03, 10.18], [2.74, 0.69, 10.17], [1.09, 2.0, 11.4], [2.38, 8.01, 11.4], [-3.47, 6.12, 11.4], [7.32, 2.97, 11.39], [3.09, 4.85, 11.39], [3.57, 0.25, 11.39], [1.67, 5.43, 11.41], [-0.88, 6.8, 11.41], [-0.79, 3.91, 11.41], [4.92, 1.0, 11.35], [6.0, 3.76, 11.34], [3.06, 3.31, 11.35], [-4.66, 8.07, 11.42], [2.78, 0.69, 12.64], [3.87, 5.31, 12.64], [7.33, 2.06, 12.64], [0.0, 5.38, 13.11], [4.66, 2.69, 13.12], [1.88, 7.38, 13.59], [0.79, 2.76, 13.59], [-2.67, 6.01, 13.59], [3.57, 6.06, 14.83], [2.28, 0.06, 14.83], [8.13, 1.95, 14.83], [-2.66, 5.1, 14.83], [1.58, 3.22, 14.83], [1.09, 7.83, 14.83], [2.99, 2.63, 14.83], [5.54, 1.28, 14.83], [5.44, 4.16, 14.83], [-0.27, 7.09, 14.83], [-1.34, 4.3, 14.83], [1.61, 4.76, 14.83], [0.0, 0.0, 14.83], [0.79, 2.76, 16.06], [-2.67, 6.01, 16.06], [1.88, 7.38, 16.06], [4.66, 2.69, 16.54], [0.0, 5.38, 16.55], [3.87, 5.31, 17.02], [7.33, 2.06, 17.02], [2.78, 0.69, 17.02], [1.09, 2.01, 18.26], [2.38, 8.01, 18.26], [-3.47, 6.12, 18.26], [7.32, 2.97, 18.26], [3.08, 4.85, 18.26], [3.57, 0.24, 18.26], [1.67, 5.44, 18.26], [-0.88, 6.79, 18.26], [-0.78, 3.91, 18.26], [4.93, 0.98, 18.26], [6.0, 3.77, 18.26], [3.05, 3.31, 18.26], [0.0, 0.0, 18.26], [2.78, 0.69, 19.49], [3.87, 5.31, 19.49], [7.33, 2.06, 19.49], [0.0, 5.38, 19.97], [4.66, 2.69, 19.98], [1.88, 7.38, 20.45], [0.79, 2.76, 20.45], [-2.67, 6.01, 20.45], [3.58, 6.07, 21.69], [2.27, 0.06, 21.69], [8.13, 1.94, 21.69], [-2.67, 5.11, 21.7], [1.57, 3.2, 21.7], [1.1, 7.83, 21.7], [3.0, 2.63, 21.68], [5.55, 1.29, 21.68], [5.43, 4.16, 21.68], [-0.25, 7.09, 21.73], [-1.35, 4.31, 21.73], [1.61, 4.75, 21.73], [0.0, 0.0, 21.62], [0.79, 2.69, 22.91], [-2.73, 6.04, 22.91], [1.94, 7.41, 22.91], [4.66, 2.69, 23.34], [0.0, 5.38, 23.51], [3.96, 5.34, 23.9], [7.31, 1.97, 23.91], [2.72, 0.76, 23.9], [1.06, 2.02, 25.13], [2.38, 7.98, 25.13], [-3.44, 6.15, 25.13], [7.37, 2.98, 25.06], [3.06, 4.89, 25.06], [3.56, 0.2, 25.06], [1.73, 5.6, 25.05], [-1.05, 6.77, 25.05], [-0.67, 3.78, 25.05], [4.93, 0.91, 25.01], [6.07, 3.82, 25.02], [2.99, 3.34, 25.02], [-4.66, 8.07, 25.06], [2.87, 0.69, 26.38], [3.82, 5.25, 26.38], [7.3, 2.14, 26.38], [4.66, 2.69, 26.61], [5.46, 1.29, 39.52], [5.47, 4.09, 39.53], [3.06, 2.69, 39.52], [3.11, 5.38, 38.08], [4.67, 2.69, 37.5], [-3.1, 5.38, 36.96], [3.89, 4.04, 35.38], [3.89, 6.72, 35.37], [6.22, 2.69, 35.37], [-3.1, 5.38, 33.77], [3.11, 5.38, 33.21], [4.67, 2.69, 32.73], [2.34, 6.71, 31.05], [2.33, 4.05, 31.07], [4.67, 5.39, 31.08], [4.67, 2.69, 29.69], [1.52, 8.09, 29.02], [3.22, 5.38, 28.43], [0.8, 3.99, 39.52], [0.81, 6.78, 39.53], [-1.6, 5.38, 39.52], [3.11, -0.0, 38.08], [0.01, 5.38, 37.5], [6.22, -0.0, 36.96], [-0.77, 6.73, 35.38], [3.89, 1.34, 35.37], [1.56, 5.38, 35.37], [6.22, -0.0, 33.77], [-1.55, 8.07, 33.21], [0.01, 5.38, 32.67], [2.32, 1.34, 31.09], [-2.32, 6.74, 31.06], [-0.01, 8.05, 31.07], [0.0, 5.37, 29.47], [1.61, 2.72, 29.02], [3.07, 0.1, 28.44], [-3.86, 6.68, 39.52], [0.81, 1.4, 39.53], [7.72, -0.0, 39.52], [-1.55, 2.69, 38.08], [0.01, 0.0, 37.5], [1.56, 2.69, 36.96], [-0.77, 1.35, 35.38], [-0.77, 4.03, 35.37], [1.56, -0.0, 35.37], [1.56, 2.69, 33.77], [-1.54, 2.69, 33.21], [0.0, -0.0, 32.69], [-2.3, 4.03, 31.07], [7.0, 1.33, 31.09], [-0.0, 2.69, 31.05], [0.01, -0.01, 29.53], [-3.1, 5.33, 29.02], [7.72, 2.59, 28.44]], "largest_force_eV_per_A": 0.066}, "notes_on_the_results": {"warnings": ["Ca₅P₃O₁₂F's bare levels, and so the dipole, are those of its partly filled plane, and may be far from a real surface's. So may the line-up, where the crystals hardly bond."]}, "run_times": ["structure search with the learned potential PET-MAD and D3 (180 atoms): 569 s on 16 vCPUs (AMD EPYC).", "r²SCAN+rVV10 potentials and edges of a bulk crystal in our DFT code (42 atoms): 20 s on 16 vCPUs (AMD EPYC).", "HSE06 band edges of a bulk crystal in our DFT code (42 atoms): 17 s on 60 vCPUs (AMD EPYC).", "r²SCAN+rVV10 relaxation of a slab in our DFT code, 7 runs (54 to 180 atoms): 65 to 1,330 s each on 16 vCPUs (AMD EPYC).", "r²SCAN+rVV10 single point of a slab in our DFT code, 3 runs (180 atoms): 266 to 387 s each on 60 vCPUs (AMD EPYC, Intel Xeon).", "r²SCAN+rVV10 single point of a slab in our DFT code, 4 runs (54 to 126 atoms): 68 to 129 s each on 16 vCPUs (AMD EPYC)."]}